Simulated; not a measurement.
{"material": "I4/mmm ZrH₂(101) on P-3m1 CaMg₂As₂(0001)", "family": "metals on semiconductors and insulators", "design": {"substrate": "CaMg2As2", "film": "ZrH2", "fit": 1}, "method": "One abrupt interface between two stoichiometric slabs in vacuum, at 0 K, with the film strained to the substrate. Indices are on the axes of each space group's standard setting. Each crystal was relaxed beforehand in r²SCAN+rVV10 in VASP. The learned potential PET-MAD ranked its faces and endings, and with D3 chose the arrangement, and but for magnetic metals and some other magnets set the film's thinning and inner displacements and each slab's far face, which DFT holds as they are. r²SCAN+rVV10 in our DFT code (PAW, 480 eV, dipole correction) relaxed up to 6 Å on each side of the interface, and the same atoms of each slab alone, for up to three pairs of endings. The values are those of the pair with the highest work of separation less the cost of its two cuts, which is the potential's less what the bare slabs gain in DFT. Band edges are those of the unstrained bulk crystals in HSE06, plus any spin–orbit shift from r²SCAN in VASP, lined up by the atoms' potentials in each slab's middle, and followed to the interface along any field there.", "check_against_measurements": {"summary": "The barriers were compared with published measurements on 249 pairs, whatever face was measured and with a pair's two barriers related by its measured gap, and were 0.45 eV off for electrons and 0.53 for holes (root mean square), with the largest misses on wide gaps. Their differences between two substrates under one metal beat predicting none, though for electrons only narrowly without the gaps of over 5 eV, but those between two metals on one substrate didn't: they were 0.44 eV off against 0.38, though 70% of those measured at 0.2 eV or more had the right sign. The works were compared with those of 62 pairs, mostly from liquid drops on ceramics or glass and then raised by 28% (the median by which the solid metals' calculated surface energies exceed their liquids' measured surface tensions), and were 0.76 J/m² too high on average, most of all on nitrides, SiC and diamond, and their differences were worse than predicting none (1.04 against 0.54 J/m²). The dipole is unchecked. Where two metals' barriers were calculated to differ by 0.65 eV or more, the measured difference was typically a third of that, so a ranking of metals is the calculation's, and may not hold in real contacts. The 25 electron barriers that were calculated at 0.6 eV or less, with 1.5 eV or more for holes, were 0.5 eV too low on average. About a fifth of the library was added after this comparison: most of its magnets, ordered alloys and semimetals, every crystal of over 24 atoms, and those with Pr, Nd or a noble gas. Eleven electron barriers with those metals, seven of them Cr's, were then 0.77 eV off, or 0.43 without Cr on BN, which was 2.2 eV too low. Three more were stopped unfinished.", "properties": {"electron barrier": {"bar": "missed, with an error in a change of substrate of 0.63 eV, against a bar of 0.40 and 1.31 for predicting no change", "least_change_taken_as_resolved": "0.65 eV"}, "hole barrier": {"bar": "missed, with an error in a change of substrate of 0.80 eV, against a bar of 0.40 and 1.71 for predicting no change", "least_change_taken_as_resolved": "0.8 eV"}}, "failed": {"a barrier's change between two metals on one substrate": "an error of 0.44 eV, against a bar of 0.40 and 0.38 for predicting no change", "work of separation": "an error in a change of 1.04 J/m², against a bar of 0.45 and 0.54 for predicting no change"}}, "known_limit": "Against measurements of liquid metals on crystals with a gap, this method's works of separation did worse than predicting no change. They are those of ideal, clean faces, and can be many times the measured ones, above all on diamond, SiC and nitrides.", "warnings": ["Nothing tests how far the two crystals would react in time, or whether this interface could be grown. Other faces, endings or oxygen contents can give very different values."], "caution": "Some of these results are doubtful; see the notes after them.", "substrate": {"formula": "CaMg2As2", "space_group": "P-3m1", "lattice_lengths_A": [4.335, 4.335, 7.099], "face": "(0001)", "cells_in_the_ending": 1, "outer_planes_before_relaxing": "Mg, As at 0.8 Å, Ca at 2.6 Å", "on_the_relaxed_bare_face": "each element's outermost atom lies at a depth of 0.0 Å for Mg, 0.6 Å for As and 2.5 Å for Ca", "hse06_gap_eV": 1.84, "r2scan_rvv10_gap_without_spin_orbit_coupling_eV": 1.64, "spin_orbit_coupling_included": true, "bare_ionisation_energy_eV": 3.96, "bare_electron_affinity_eV": 2.12}, "film": {"formula": "ZrH2", "space_group": "I4/mmm", "lattice_lengths_A": [3.508, 3.508, 4.443], "face": "(101)", "cells_in_the_ending": 1, "outer_planes_before_relaxing": "H, Zr at 0.7 Å, H at 1.4 Å, H at 2.8 Å", "on_the_relaxed_bare_face": "each element's outermost atom lies at a depth of 0.0 Å for H and 0.9 Å for Zr", "note": "The lattice lengths are the unstrained crystal's, and the bare levels the strained film's.", "bare_work_function_eV": 3.71}, "fit": "13 cells of ZrH₂(101) on 8 of CaMg₂As₂(0001), with [1-2-1] along [11-20], in 130.2 Å² and 276 atoms; the film is strained by +5.0% and −3.9% in the plane and −0.8% along its normal", "values": {"electron_barrier_eV": 0.65, "hole_barrier_eV": 1.19, "work_of_separation_J_per_m2": 0.91, "shortest_distance_across_A": 2.0, "interface_dipole_eV": 0.94}, "standard_errors": {}, "definitions": {"electron_barrier_eV": "The substrate's conduction edge less the Fermi level.", "hole_barrier_eV": "The Fermi level less the substrate's valence edge.", "work_of_separation_J_per_m2": "The energy to part the interface into two relaxed slabs, with the film still strained.", "shortest_distance_across_A": "The shortest distance between an atom of the substrate and one of the film.", "interface_dipole_eV": "How far joining raises the film's levels against the substrate's, from where a common vacuum level puts them."}, "search": ["the learned potential PET-MAD, with D3's dispersion, relaxed 32 placings, and has a work of separation of 1.08 J/m² for this one", "CaMg₂As₂ ends, before relaxing and in one cell of its face, in Mg, As at 0.8 Å, Ca at 2.6 Å", "ZrH₂ ends, before relaxing and in one cell of its face, in H, Zr at 0.7 Å, H at 1.4 Å, H at 2.8 Å"], "other_endings": [], "bonding": "shortest distance across 2.00 Å (H–Mg, the film's atom first); contacts within 1.17 times their covalent radii and 0.7 Å of both atoms' shortest: H–Mg 0.8 per nm² at 2.00 Å, Zr–As 5.4 per nm² at 2.92–3.43 Å, Zr–Mg 4.6 per nm² at 2.97–3.20 Å", "structure": {"cell_A": [[-8.671, 0.0, 0.0], [4.335, -15.018, 0.0], [0.0, 0.0, 44.8]], "symbols": "Mg As Ca As Mg Mg As Ca As Mg Mg As Ca As Mg Mg As Ca As Mg Mg As Ca As Mg Mg As Ca As Mg Mg As Ca As Mg Mg As Ca As Mg Mg As Ca As Mg Mg As Ca As Mg Mg As Ca As Mg Mg As Ca As Mg Mg As Ca As Mg Mg As Ca As Mg Mg As Ca As Mg Mg As Ca As Mg Mg As Ca As Mg Mg As Ca As Mg Mg As Ca As Mg Mg As Ca As Mg Mg As Ca As Mg Mg As Ca As Mg Mg As Ca As Mg Mg As Ca As Mg H Zr H H Zr H H Zr H H Zr H H Zr H H Zr H H Zr H H Zr H H Zr H H Zr H H Zr H H Zr H H Zr H H Zr H H Zr H H Zr H H Zr H H Zr H H Zr H H Zr H H Zr H H Zr H H Zr H H Zr H H Zr H H Zr H H Zr H H Zr H H Zr H H Zr H H Zr H H Zr H H Zr H H Zr H H Zr H H Zr H H Zr H H Zr H H Zr H H Zr H H Zr H H Zr H H Zr H H Zr H H Zr H H Zr H H Zr H H Zr H H Zr H H Zr H H Zr H H Zr H", "substrate_atoms": 120, "positions_from_the_learned_potential_A": [[-0.0, -10.01, 6.94], [-2.17, -8.76, 7.56], [-2.16, -11.26, 9.4], [0.0, -10.01, 11.14], [-2.17, -8.76, 11.96], [-0.0, -10.01, 13.86], [-2.17, -8.76, 14.68], [-2.17, -11.26, 16.46], [-0.0, -10.01, 18.24], [-2.17, -8.76, 19.06], [-0.0, -10.01, 20.96], [-2.16, -8.77, 21.8], [-2.18, -11.26, 23.55], [0.05, -9.87, 25.6], [-2.23, -8.7, 26.02], [-2.17, -6.25, 6.94], [-4.34, -5.0, 7.56], [-4.33, -7.5, 9.4], [-2.17, -6.26, 11.14], [-4.34, -5.01, 11.96], [-2.17, -6.26, 13.86], [-4.34, -5.01, 14.68], [-4.34, -7.51, 16.46], [-2.17, -6.26, 18.24], [-4.34, -5.01, 19.06], [-2.17, -6.26, 20.96], [-4.34, -4.99, 21.82], [-4.32, -7.52, 23.47], [-2.13, -6.29, 25.16], [-4.32, -5.28, 26.08], [-4.34, -2.5, 6.94], [-6.5, -1.25, 7.56], [-6.5, -3.75, 9.4], [-4.34, -2.5, 11.14], [-6.5, -1.25, 11.96], [-4.34, -2.5, 13.86], [-6.5, -1.25, 14.68], [-6.5, -3.75, 16.46], [-4.34, -2.5, 18.24], [-6.5, -1.25, 19.06], [-4.34, -2.5, 20.96], [-6.49, -1.26, 21.82], [-6.58, -3.77, 23.53], [-4.44, -2.55, 26.48], [-6.81, -1.13, 26.15], [-4.34, -10.01, 6.94], [2.17, -8.76, 7.56], [2.17, -11.26, 9.4], [-4.34, -10.01, 11.14], [2.17, -8.76, 11.96], [-4.34, -10.01, 13.86], [2.17, -8.76, 14.68], [2.17, -11.26, 16.46], [-4.34, -10.01, 18.24], [2.17, -8.76, 19.06], [-4.34, -10.01, 20.96], [2.17, -8.77, 21.81], [2.18, -11.25, 23.58], [-4.31, -10.14, 25.4], [2.36, -8.59, 26.04], [-6.51, -6.25, 6.94], [-0.0, -5.0, 7.56], [0.0, -7.5, 9.4], [-6.5, -6.26, 11.14], [-0.0, -5.01, 11.96], [-6.5, -6.26, 13.86], [-0.0, -5.01, 14.68], [-0.0, -7.51, 16.46], [-6.5, -6.26, 18.24], [-0.0, -5.01, 19.06], [-6.5, -6.26, 20.96], [0.0, -5.01, 21.77], [0.02, -7.53, 23.54], [-6.54, -6.16, 25.25], [-0.05, -5.03, 26.1], [-0.0, -2.5, 6.94], [-2.17, -1.25, 7.56], [-2.16, -3.75, 9.4], [0.0, -2.5, 11.14], [-2.17, -1.25, 11.96], [-0.0, -2.5, 13.86], [-2.17, -1.25, 14.68], [-2.17, -3.75, 16.46], [-0.0, -2.5, 18.24], [-2.17, -1.25, 19.06], [-0.0, -2.5, 20.96], [-2.19, -1.26, 21.81], [-2.12, -3.82, 23.47], [-0.11, -2.56, 25.24], [-2.1, -1.2, 26.09], [2.16, -13.76, 6.94], [-0.0, -12.51, 7.56], [0.0, -15.01, 9.4], [2.17, -13.77, 11.14], [-0.0, -12.52, 11.96], [2.17, -13.77, 13.86], [-0.0, -12.52, 14.68], [-4.34, -0.0, 16.46], [2.17, -13.77, 18.24], [-0.0, -12.52, 19.06], [2.17, -13.77, 20.96], [0.0, -12.5, 21.8], [-0.0, -14.93, 23.5], [2.12, -13.76, 25.23], [-0.02, -12.44, 26.09], [-2.17, -13.76, 6.94], [-4.34, -12.51, 7.56], [-4.33, -15.01, 9.4], [-2.17, -13.77, 11.14], [-4.34, -12.52, 11.96], [-2.17, -13.77, 13.86], [-4.34, -12.52, 14.68], [0.0, 0.0, 16.46], [-2.17, -13.77, 18.24], [-4.34, -12.52, 19.06], [-2.17, -13.77, 20.96], [-4.34, -12.51, 21.8], [4.3, -15.02, 23.48], [-2.09, -13.78, 25.27], [-4.31, -12.74, 26.09], [-5.69, -3.15, 37.86], [-6.8, -4.71, 37.01], [-4.56, -1.73, 36.38], [-6.8, -4.98, 34.99], [-4.56, -2.01, 34.25], [-5.67, -3.63, 33.58], [-4.56, -2.22, 32.2], [-5.68, -3.89, 31.56], [-6.76, -5.5, 30.72], [-5.66, -4.14, 29.43], [-3.68, -4.4, 28.85], [-4.45, -2.61, 29.16], [-1.02, -14.7, 37.86], [-6.47, -1.24, 37.01], [0.11, -13.29, 36.38], [-6.46, -1.51, 34.99], [0.11, -13.56, 34.25], [-5.33, -0.17, 33.58], [0.12, -13.75, 32.2], [-5.33, -0.34, 31.54], [-6.4, -2.01, 30.89], [-5.33, -0.49, 29.44], [-3.42, -1.01, 28.86], [0.21, -14.19, 28.04], [-8.35, -0.84, 37.86], [-0.8, -2.4, 37.01], [-2.89, -14.44, 36.38], [-0.79, -2.67, 34.99], [-2.89, -14.71, 34.25], [0.34, -1.32, 33.58], [-2.9, -14.92, 32.2], [0.35, -1.54, 31.53], [-0.72, -3.17, 30.75], [0.41, -1.69, 29.42], [-6.31, -2.23, 28.88], [-7.12, -0.42, 28.05], [-2.68, -1.99, 37.86], [-3.8, -3.55, 37.01], [-1.56, -0.58, 36.38], [-3.8, -3.82, 34.99], [-1.56, -0.85, 34.25], [-2.67, -2.48, 33.58], [-1.54, -1.05, 32.2], [-2.61, -2.7, 31.57], [-3.74, -4.31, 30.86], [-2.5, -2.82, 29.45], [-0.64, -3.28, 28.64], [-1.54, -1.37, 28.05], [-0.68, -11.23, 37.86], [-1.8, -12.8, 37.01], [0.44, -9.82, 36.38], [-1.79, -13.06, 34.99], [0.44, -10.09, 34.25], [-0.67, -11.72, 33.58], [0.43, -10.3, 32.2], [-0.67, -11.93, 31.51], [-1.75, -13.56, 30.72], [-0.63, -12.16, 29.41], [1.34, -12.65, 28.81], [0.57, -10.83, 28.3], [-3.68, -12.39, 37.86], [3.87, -13.95, 37.01], [-2.56, -10.98, 36.38], [3.87, -14.22, 34.99], [-2.56, -11.25, 34.25], [-3.67, -12.87, 33.58], [-2.56, -11.45, 32.19], [-3.63, -13.09, 31.5], [3.95, -14.72, 30.8], [-3.59, -13.21, 29.4], [-1.75, -13.69, 28.52], [-2.52, -11.82, 27.96], [1.99, -13.54, 37.86], [-3.46, -0.09, 37.01], [3.11, -12.13, 36.38], [-3.46, -0.36, 34.99], [3.11, -12.4, 34.25], [2.0, -14.03, 33.58], [3.14, -12.61, 32.2], [2.03, -14.23, 31.55], [-3.41, -0.85, 30.88], [2.09, -14.45, 29.46], [3.99, -14.85, 28.76], [3.28, -12.93, 28.1], [-0.35, -7.77, 37.86], [-1.46, -9.33, 37.01], [0.78, -6.36, 36.38], [-1.46, -9.6, 34.99], [0.78, -6.63, 34.25], [-0.33, -8.25, 33.58], [0.76, -6.84, 32.19], [-0.34, -8.46, 31.51], [-1.43, -10.09, 30.76], [-0.4, -8.62, 29.41], [1.5, -9.16, 28.85], [0.78, -7.33, 28.04], [-3.35, -8.92, 37.86], [-4.46, -10.49, 37.01], [-2.23, -7.51, 36.38], [-4.46, -10.75, 34.99], [-2.23, -7.78, 34.25], [-3.33, -9.41, 33.58], [-2.23, -8.0, 32.19], [-3.32, -9.62, 31.52], [-4.41, -11.25, 30.8], [-3.26, -9.73, 29.41], [-1.33, -10.31, 28.68], [-2.21, -8.41, 28.02], [2.32, -10.08, 37.86], [1.2, -11.64, 37.01], [-5.23, -8.67, 36.38], [1.21, -11.91, 34.99], [-5.23, -8.94, 34.25], [2.34, -10.56, 33.58], [-5.22, -9.13, 32.2], [2.35, -10.78, 31.56], [1.25, -12.4, 30.84], [2.38, -10.97, 29.48], [-4.37, -11.3, 28.75], [-5.3, -9.5, 28.18], [-0.02, -4.3, 37.86], [-1.13, -5.87, 37.01], [-7.56, -2.89, 36.38], [-1.13, -6.13, 34.99], [-7.56, -3.16, 34.25], [0.0, -4.79, 33.58], [-7.58, -3.39, 32.2], [0.02, -5.02, 31.47], [-1.09, -6.63, 30.72], [0.06, -5.17, 29.36], [-6.75, -5.7, 28.53], [-7.41, -3.77, 28.01], [-3.02, -5.46, 37.86], [-4.13, -7.02, 37.01], [-1.89, -4.04, 36.38], [-4.13, -7.29, 34.99], [-1.89, -4.32, 34.25], [-3.0, -5.94, 33.58], [-1.87, -4.55, 32.2], [-2.97, -6.17, 31.53], [-4.1, -7.76, 30.8], [-2.98, -6.3, 29.41], [-1.11, -6.73, 28.62], [-1.83, -4.83, 28.05], [-6.02, -6.61, 37.86], [1.54, -8.18, 37.01], [-4.89, -5.2, 36.38], [1.54, -8.44, 34.99], [-4.89, -5.47, 34.25], [-6.0, -7.1, 33.58], [-4.88, -5.7, 32.2], [-6.0, -7.28, 31.52], [1.58, -8.92, 30.86], [-6.02, -7.46, 29.43], [-4.12, -7.94, 28.76], [-4.72, -5.97, 28.01]], "relaxed_positions_A": [[-0.0, -10.01, 6.94], [-2.17, -8.76, 7.56], [-2.16, -11.26, 9.4], [0.0, -10.01, 11.14], [-2.17, -8.76, 11.96], [0.0, -10.01, 13.86], [-2.17, -8.76, 14.68], [-2.17, -11.26, 16.46], [0.0, -10.01, 18.24], [-2.17, -8.76, 19.06], [0.0, -10.01, 20.96], [-2.16, -8.77, 21.77], [-2.17, -11.27, 23.58], [0.07, -9.87, 25.6], [-2.21, -8.74, 26.04], [-2.17, -6.25, 6.94], [-4.34, -5.0, 7.56], [-4.33, -7.5, 9.4], [-2.17, -6.26, 11.14], [-4.34, -5.01, 11.96], [-2.17, -6.26, 13.86], [-4.34, -5.01, 14.68], [-4.34, -7.51, 16.46], [-2.17, -6.26, 18.24], [-4.34, -5.01, 19.06], [-2.17, -6.26, 20.96], [-4.34, -4.99, 21.8], [-4.32, -7.54, 23.52], [-2.14, -6.32, 25.19], [-4.31, -5.25, 26.1], [-4.34, -2.5, 6.94], [-6.5, -1.25, 7.56], [-6.5, -3.75, 9.4], [-4.34, -2.5, 11.14], [-6.5, -1.25, 11.96], [-4.34, -2.5, 13.86], [-6.5, -1.25, 14.68], [-6.5, -3.75, 16.46], [-4.34, -2.5, 18.24], [-6.5, -1.25, 19.06], [-4.34, -2.5, 20.96], [-6.5, -1.26, 21.81], [-6.62, -3.76, 23.54], [-4.44, -2.57, 26.6], [-6.77, -1.17, 26.19], [-4.34, -10.01, 6.94], [2.17, -8.76, 7.56], [2.17, -11.26, 9.4], [-4.34, -10.01, 11.14], [2.17, -8.76, 11.96], [-4.34, -10.01, 13.86], [2.17, -8.76, 14.68], [2.17, -11.26, 16.46], [-4.34, -10.01, 18.24], [2.17, -8.76, 19.06], [-4.34, -10.01, 20.96], [2.17, -8.76, 21.78], [2.18, -11.24, 23.63], [-4.3, -10.14, 25.4], [2.39, -8.54, 26.13], [-6.51, -6.25, 6.94], [-0.0, -5.0, 7.56], [0.0, -7.5, 9.4], [-6.5, -6.26, 11.14], [0.0, -5.01, 11.96], [-6.5, -6.26, 13.86], [0.0, -5.01, 14.68], [0.0, -7.51, 16.46], [-6.5, -6.26, 18.24], [0.0, -5.01, 19.06], [-6.5, -6.26, 20.96], [0.0, -5.01, 21.75], [0.02, -7.54, 23.57], [-6.52, -6.13, 25.22], [-0.05, -5.07, 26.14], [-0.0, -2.5, 6.94], [-2.17, -1.25, 7.56], [-2.16, -3.75, 9.4], [0.0, -2.5, 11.14], [-2.17, -1.25, 11.96], [0.0, -2.5, 13.86], [-2.17, -1.25, 14.68], [-2.17, -3.75, 16.46], [0.0, -2.5, 18.24], [-2.17, -1.25, 19.06], [0.0, -2.5, 20.96], [-2.19, -1.27, 21.8], [-2.1, -3.85, 23.5], [-0.15, -2.57, 25.31], [-2.17, -1.18, 26.12], [2.16, -13.76, 6.94], [-0.0, -12.51, 7.56], [0.0, -15.01, 9.4], [2.17, -13.77, 11.14], [0.0, -12.52, 11.96], [2.17, -13.77, 13.86], [0.0, -12.52, 14.68], [-4.34, 0.0, 16.46], [2.17, -13.77, 18.24], [0.0, -12.52, 19.06], [2.17, -13.77, 20.96], [0.0, -12.5, 21.77], [0.0, -14.9, 23.51], [2.1, -13.74, 25.26], [-0.07, -12.43, 26.17], [-2.17, -13.76, 6.94], [-4.34, -12.51, 7.56], [-4.33, -15.01, 9.4], [-2.17, -13.77, 11.14], [-4.34, -12.52, 11.96], [-2.17, -13.77, 13.86], [-4.34, -12.52, 14.68], [0.0, 0.0, 16.46], [-2.17, -13.77, 18.24], [-4.34, -12.52, 19.06], [-2.17, -13.77, 20.96], [-4.33, -12.52, 21.77], [4.29, -15.01, 23.55], [-2.1, -13.82, 25.27], [-4.31, -12.74, 26.14], [-5.68, -3.07, 37.86], [-6.79, -4.63, 37.01], [-4.55, -1.66, 36.38], [-6.79, -4.9, 34.99], [-4.55, -1.93, 34.25], [-5.66, -3.55, 33.58], [-4.55, -2.2, 32.2], [-5.67, -3.88, 31.55], [-6.75, -5.5, 30.71], [-5.65, -4.17, 29.36], [-3.67, -4.38, 28.86], [-4.45, -2.62, 29.6], [-1.01, -14.62, 37.86], [-6.46, -1.17, 37.01], [0.11, -13.21, 36.38], [-6.46, -1.43, 34.99], [0.12, -13.48, 34.25], [-5.33, -0.09, 33.58], [0.12, -13.72, 32.2], [-5.32, -0.34, 31.55], [-6.4, -1.99, 30.89], [-5.33, -0.5, 29.43], [-3.42, -1.05, 28.87], [0.22, -14.21, 28.02], [-8.35, -0.76, 37.86], [-0.79, -2.32, 37.01], [-2.89, -14.36, 36.38], [-0.79, -2.59, 34.99], [-2.89, -14.64, 34.25], [0.34, -1.24, 33.58], [-2.89, -14.89, 32.19], [0.36, -1.53, 31.53], [-0.71, -3.16, 30.75], [0.43, -1.67, 29.44], [-6.3, -2.26, 28.88], [-7.13, -0.4, 28.06], [-2.68, -1.91, 37.86], [-3.79, -3.48, 37.01], [-1.55, -0.5, 36.38], [-3.79, -3.74, 34.99], [-1.55, -0.77, 34.25], [-2.66, -2.4, 33.58], [-1.53, -1.03, 32.21], [-2.6, -2.69, 31.57], [-3.73, -4.32, 30.87], [-2.47, -2.83, 29.4], [-0.6, -3.27, 28.63], [-1.5, -1.36, 28.04], [-0.68, -11.16, 37.86], [-1.79, -12.72, 37.01], [0.45, -9.74, 36.38], [-1.79, -12.99, 34.99], [0.45, -10.02, 34.25], [-0.66, -11.64, 33.58], [0.45, -10.27, 32.21], [-0.64, -11.91, 31.5], [-1.73, -13.56, 30.74], [-0.61, -12.14, 29.44], [1.35, -12.66, 28.84], [0.61, -10.85, 28.23], [-3.68, -12.31, 37.86], [3.88, -13.87, 37.01], [-2.55, -10.9, 36.38], [3.88, -14.14, 34.99], [-2.55, -11.17, 34.25], [-3.66, -12.8, 33.58], [-2.54, -11.42, 32.19], [-3.62, -13.06, 31.51], [3.95, -14.71, 30.83], [-3.59, -13.19, 29.43], [-1.74, -13.69, 28.58], [-2.5, -11.83, 27.92], [1.99, -13.47, 37.86], [-3.46, -0.01, 37.01], [3.12, -12.05, 36.38], [-3.46, -0.28, 34.99], [3.12, -12.33, 34.25], [2.01, -13.95, 33.58], [3.15, -12.59, 32.2], [2.03, -14.23, 31.56], [-3.41, -0.84, 30.89], [2.08, -14.46, 29.48], [3.98, -14.85, 28.84], [3.29, -12.95, 28.09], [-0.34, -7.69, 37.86], [-1.46, -9.25, 37.01], [0.78, -6.28, 36.38], [-1.45, -9.52, 34.99], [0.78, -6.55, 34.25], [-0.32, -8.18, 33.58], [0.77, -6.81, 32.18], [-0.34, -8.46, 31.52], [-1.41, -10.09, 30.77], [-0.39, -8.6, 29.41], [1.53, -9.17, 28.9], [0.74, -7.35, 27.99], [-3.34, -8.85, 37.86], [-4.46, -10.41, 37.01], [-2.22, -7.43, 36.38], [-4.46, -10.68, 34.99], [-2.22, -7.71, 34.25], [-3.33, -9.33, 33.58], [-2.22, -7.96, 32.19], [-3.31, -9.6, 31.52], [-4.39, -11.23, 30.81], [-3.23, -9.71, 29.41], [-1.32, -10.31, 28.71], [-2.18, -8.4, 28.01], [2.33, -10.0, 37.86], [1.21, -11.56, 37.01], [-5.22, -8.59, 36.38], [1.21, -11.83, 34.99], [-5.22, -8.86, 34.25], [2.34, -10.49, 33.58], [-5.21, -9.1, 32.21], [2.37, -10.77, 31.57], [1.28, -12.4, 30.85], [2.41, -10.97, 29.48], [-4.33, -11.29, 28.76], [-5.27, -9.53, 28.14], [-0.01, -4.22, 37.86], [-1.12, -5.79, 37.01], [-7.56, -2.81, 36.38], [-1.12, -6.05, 34.99], [-7.55, -3.08, 34.25], [0.01, -4.71, 33.58], [-7.56, -3.36, 32.19], [0.04, -4.99, 31.47], [-1.08, -6.62, 30.75], [0.07, -5.14, 29.38], [-6.77, -5.74, 28.53], [-7.39, -3.8, 27.96], [-3.01, -5.38, 37.86], [-4.12, -6.94, 37.01], [-1.89, -3.97, 36.38], [-4.12, -7.21, 34.99], [-1.89, -4.24, 34.25], [-2.99, -5.87, 33.58], [-1.85, -4.52, 32.19], [-2.97, -6.16, 31.53], [-4.09, -7.76, 30.8], [-3.0, -6.29, 29.42], [-1.12, -6.7, 28.68], [-1.84, -4.82, 27.99], [-6.01, -6.53, 37.86], [1.55, -8.1, 37.01], [-4.89, -5.12, 36.38], [1.55, -8.36, 34.99], [-4.89, -5.4, 34.25], [-5.99, -7.02, 33.58], [-4.87, -5.68, 32.19], [-6.0, -7.28, 31.52], [1.58, -8.93, 30.89], [-6.02, -7.47, 29.45], [-4.14, -7.96, 28.79], [-4.72, -6.0, 28.0]], "largest_force_eV_per_A": 0.043}, "notes_on_the_results": {"warnings": ["The joined cell has rearranged, moving an atom of As in CaMg₂As₂ by 1.3 Å and an atom of H in ZrH₂ by 1.5 Å, and another search could end elsewhere."]}, "run_times": ["structure search with the learned potential PET-MAD and D3 (276 atoms): 399 s on 16 vCPUs (AMD EPYC).", "r²SCAN+rVV10 potentials and edges of a bulk crystal in our DFT code (5 atoms): 8 s on 16 vCPUs (AMD EPYC).", "HSE06 band edges of a bulk crystal in our DFT code (5 atoms): 8 s on 16 vCPUs (AMD EPYC).", "r²SCAN+rVV10 relaxation of a slab in our DFT code, 3 runs (120 to 276 atoms): 83 to 781 s each on 16 vCPUs (AMD EPYC).", "r²SCAN+rVV10 single point of a slab in our DFT code, 3 runs (120 to 276 atoms): 80 to 411 s each on 16 vCPUs (AMD EPYC)."]}